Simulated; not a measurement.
{"formula": "Hf6Sn2Si", "space_group": "P-62m", "property": "Bader charges", "method": {"name": "r²SCAN, with Bader's analysis of the density", "program": "our DFT code", "known_error": "In our tests on over 100 crystals, our DFT code's and VASP's mean charges of an element differed by 0.01 e in the median, and by about 0.3 e at most, in perchlorates, where our DFT code's match a calculation with all the electrons."}, "notes": ["Sites are numbered by element in the order of the structure's list, and are given only where an element's atoms differ by 0.05 e or more.", "A Bader charge is not an oxidation state: in a salt it's usually smaller, and in an alloy it also counts how the atoms share the space.", "Our own script averages the atoms' charges, and gives any maximum of the density on a bond between two like atoms of a non-metal or metalloid to those atoms.", "Electrons between the atoms, as in an electride, count as an atom's unless the density has a maximum there.", "The values leave out spin–orbit coupling."], "values": {"mean_charges_e": {"Hf": 0.98, "Sn": -1.79, "Si": -2.3}, "charges_of_unlike_sites_e": {"Hf1": 0.93, "Hf2": 1.02}, "mean_basin_volumes_Å3": {"Hf": 17.8, "Sn": 29.3, "Si": 23.2}}, "structure": {"cell": {"a": 7.559, "c": 3.808}, "sites": [["Hf", "3f", 0.2434, 0, 0], ["Hf", "3g", 0.6095, 0, 0.5], ["Sn", "2c", "1/3", "2/3", 0], ["Si", "1b", 0, 0, 0.5]], "relaxed_in": "r²SCAN", "starting_structure": "a guess, made by putting other elements into another crystal's structure, and relaxing or resizing it with learned potentials"}, "ground_state": {"method": "r²SCAN", "program": "our DFT code", "energy_above_hull_meV_per_atom": 0, "magnetic_order": "none"}, "run_times": {"this_property": ["Our DFT code, r²SCAN single point with Bader charges (9 atoms, 637 k-points): 57 s on 4 vCPUs (AMD EPYC)."]}}